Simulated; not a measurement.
{"title": "O dissolved in ordered TiTaN₂, between its sites and at its vacancies", "series": ["Light impurities in ordered TiTaN₂, at N vacancies", "Light impurities in ordered TiTaN₂, at Ta vacancies", "Light impurities in ordered TiTaN₂, at Ti vacancies", "Light impurities in ordered TiTaN₂, between the sites", "O in conducting nitrides, at vacancies", "O in conducting nitrides, between the sites"], "method": "Plane-wave PAW DFT in VASP 6.6.1, in a neutral periodic cell of the ideal crystal, of fixed size, with no spin–orbit coupling. The supercells have no spin, though PBEsol tested the guest's main structures for a moment. The learned potentials PET-OMat-S 1.0 and PET-MAD-S 1.6 proposed structures and shaped the optimiser's steps, and give none of the values. r²SCAN relaxed them with quicker settings: a coarse 2×2×2 k-mesh, a smearing of 0.2 eV, a cutoff of 400 eV, and softer PAW datasets, some with fewer semicore shells. Those also gave the guest's force constants, by central differences with the host held still. Its final energies are single points at 500 eV, with the recommended or harder datasets, on a 5×5×5 mesh in the coarse mesh's density (Harris's energy), extrapolated from a smearing of 0.1 eV to none. For those each structure was given any symmetry that it had within 0.1 Å, and stretched to those datasets' lattice, which was relaxed at 800 eV. r²SCAN+rVV10, PBEsol and RPBE gave single points at those structures on the coarse mesh, stretched to each one's own lattice (for r²SCAN+rVV10 only to first order, by the pressure), and take r²SCAN's correction for the mesh and its force constants. Each relaxed its own gases and elements.", "search": "Each potential relaxed the guest from starts all over the crystal and within 2.8 Å of each vacancy, and shook the lowest forms. Forms with a neighbour of another element in the vacancy, and the guest at that neighbour's site, were also sought. r²SCAN screened the unlike low ones by single points, and relaxed the likeliest. A lower form can be missed, and the guest meets no other defect or guest. Twenty random cases were searched again, harder and from another seed but with the same potentials. They gave no lower interstitial, and one trap that was 0.04 eV lower. ", "definitions": "A solution energy is that of putting one guest atom in the crystal, in the lowest form found, and is positive where that costs energy. It's static unless it has the zero-point energies, of the guest and the gas alone. At a vacancy the guest may take the empty site or lie beside it, and the removed atom joins its own pure element (N₂ gas; body-centred cubic Ta; hexagonal close-packed Ti), so those energies are lower in a crystal that is poor in that element, and the sites are not for one equilibrium. A binding energy is that gained when an interstitial guest meets a vacancy that is already there. A solubility is the guests per host atom in equilibrium with 1 bar of each named gas, for an ideal gas and guests that don't meet. Above about −2 it only says how far the guest's activity must fall for the solution to be dilute, and any compound that the guest forms with the host would cap it. Values at a temperature count the guest's own harmonic vibrations and its equivalent places, but not the host's vibrations, expansion, melting or changes of phase, which can be worth a decade or two. A relaxation volume is the defect's swelling of the crystal at a fixed shape: the rise in the cell's pressure times its volume, over the bulk modulus for an even scaling of the perfect crystal. A free crystal's can differ much where the crystal is anisotropic or its atoms shift under pressure, and a small one even in sign. The strain energy is roughly what the even swelling would release, and hasn't been taken off.", "known_errors": "We found no sound measurement for this sort of guest and host, so these values are unchecked. In tests, a still finer mesh moved solution and binding energies by up to 0.07 eV (6%) in eight cases, harder datasets at 600 eV by up to 0.04 eV (1%) in six, and a self-consistent density moved five solution energies by up to 0.03 eV (1%). Seventeen metals' vacancies were within 3% of a second program's. The fine mesh's own correction can be 0.6 eV (20 to 60%), so the other methods, which borrow it, aren't wholly independent. The cell's size wasn't tested. Relaxation volumes come from the coarse mesh, and were up to 12% off for five interstitials, and probably about 20% for copper's vacancy, though one doubtful test gave 50%.", "doubts": ["Some of these results are doubtful; see the notes after them."], "host": {"name": "ordered TiTaN₂", "structure": "rock salt with its two metals in the γ-LiFeO₂ order, as a model of the random alloy", "space_group": "I4_1/amd (141)", "r²SCAN lattice constants, Å": [4.325, 4.325, 8.662], "r²SCAN bulk modulus, under a uniform stretch with no relaxation, GPa": 323, "supercell": "128 sites, about 12 Å or more from their images", "formation energy, eV per atom": {"r²SCAN": -1.48, "r²SCAN+rVV10": -1.56, "PBEsol": -1.53, "RPBE": -1.12}, "r²SCAN mean Bader charges, e": {"Ti": 1.72, "Ta": 2.0, "N": -1.86}}, "forms": {"as an interstitial": {"solution energy, eV": {"from O₂ gas": {"static": {"r²SCAN": 0.73, "r²SCAN+rVV10": 0.69, "PBEsol": 1.39, "RPBE": 1.41}, "with zero-point energies": {"r²SCAN": 0.8, "r²SCAN+rVV10": 0.77, "PBEsol": 1.46, "RPBE": 1.48}}, "from H₂O, leaving H₂": {"static": {"r²SCAN": 3.22, "r²SCAN+rVV10": 3.18, "PBEsol": 4.03, "RPBE": 3.77}, "with zero-point energies": {"r²SCAN": 3.04, "r²SCAN+rVV10": 3.0, "PBEsol": 3.85, "RPBE": 3.6}}}, "agreement": "r²SCAN, r²SCAN+rVV10, PBEsol and RPBE put the static solution energy from O₂ gas from 0.69 to 1.41 eV, a spread of 99% of r²SCAN's value.", "log₁₀ of the solubility in this form": {"under O₂": {"100 °C": {"r²SCAN": -15.5, "r²SCAN+rVV10": -15.0, "PBEsol": -24.4, "RPBE": -24.7}, "400 °C": {"r²SCAN": -10.9, "r²SCAN+rVV10": -10.6, "PBEsol": -15.8, "RPBE": -16.0}, "800 °C": {"r²SCAN": -8.7, "r²SCAN+rVV10": -8.5, "PBEsol": -11.8, "RPBE": -11.9}}, "under H₂O and H₂": {"100 °C": {"r²SCAN": -43.8, "r²SCAN+rVV10": -43.3, "PBEsol": -54.8, "RPBE": -51.5}, "400 °C": {"r²SCAN": -25.4, "r²SCAN+rVV10": -25.1, "PBEsol": -31.5, "RPBE": -29.7}, "800 °C": {"r²SCAN": -16.7, "r²SCAN+rVV10": -16.6, "PBEsol": -20.6, "RPBE": -19.4}}}, "r²SCAN's lowest form": {"form": "The guest lies 1.71 Å from the nearest site, which is one of N.", "guest's nearest atoms' distances, Å": {"Ti": [1.92, 1.92], "Ta": [2.0, 2.0], "N": [2.18, 2.18, 2.29, 2.29]}, "guest's Bader charge, e": -1.2, "guest's Bader volume, Å³": 7.5, "quanta of the guest's vibrations, meV": [80, 84, 86], "relaxation volume, Å³": 12.4, "strain energy of the fixed cell, eV": 0.12, "atoms around the guest (x y z from it, Å)": "Ti -0.82 -1.25 -1.21; Ti -0.82 1.25 1.21; Ta 1.32 1.07 -1.05; Ta 1.32 -1.07 1.05; N -0.98 1.41 -1.34; N -0.98 -1.41 1.34; N 1.53 -1.20 -1.22; N 1.53 1.20 1.22; N -2.91 -1.07 -1.06; N -2.91 1.07 1.06; Ta -3.04 1.10 -1.16; Ta -3.04 -1.10 1.16"}}, "at the N vacancy": {"lone vacancy's formation energy, eV": {"r²SCAN": 1.75, "r²SCAN+rVV10": 1.96, "PBEsol": 2.63, "RPBE": 1.52}, "solution energy, with the making of the vacancy, eV": {"from O₂ gas": {"static": {"r²SCAN": -1.47, "r²SCAN+rVV10": -1.41, "PBEsol": -1.12, "RPBE": -1.35}, "with zero-point energies": {"r²SCAN": -1.46, "r²SCAN+rVV10": -1.4, "PBEsol": -1.11, "RPBE": -1.33}}, "from H₂O, leaving H₂": {"static": {"r²SCAN": 1.02, "r²SCAN+rVV10": 1.08, "PBEsol": 1.52, "RPBE": 1.02}, "with zero-point energies": {"r²SCAN": 0.78, "r²SCAN+rVV10": 0.83, "PBEsol": 1.28, "RPBE": 0.79}}}, "binding energy, eV": {"static": {"r²SCAN": 3.95, "r²SCAN+rVV10": 4.06, "PBEsol": 5.14, "RPBE": 4.28}, "with zero-point energies": {"r²SCAN": 4.01, "r²SCAN+rVV10": 4.13, "PBEsol": 5.21, "RPBE": 4.34}}, "agreement": "r²SCAN, r²SCAN+rVV10, PBEsol and RPBE put the static binding energy from 3.95 to 5.14 eV, a spread of 30% of r²SCAN's value.", "log₁₀ of the vacancies per host atom that would trap half of the guests": {"100 °C": {"r²SCAN": -54.6, "r²SCAN+rVV10": -56.1, "PBEsol": -70.7, "RPBE": -59.0}, "400 °C": {"r²SCAN": -30.6, "r²SCAN+rVV10": -31.5, "PBEsol": -39.5, "RPBE": -33.1}, "800 °C": {"r²SCAN": -19.5, "r²SCAN+rVV10": -20.1, "PBEsol": -25.1, "RPBE": -21.1}}, "in r²SCAN": {"form": "The guest is on a site of N, 0.05 Å from its centre.", "guest's nearest atoms' distances, Å": {"Ta": [2.29, 2.31, 2.31], "Ti": [2.32, 2.32, 2.34], "N": [2.96, 2.96]}, "guest's Bader charge, e": -1.44, "guest's Bader volume, Å³": 11.1, "quanta of the guest's vibrations, meV": [36, 41, 42], "relaxation volume, Å³": 1.8, "strain energy of the fixed cell, eV": 0.0, "atoms around the guest (x y z from it, Å)": "Ta 0.00 0.00 -2.29; Ta -2.31 0.00 0.03; Ta 2.31 0.00 0.03; Ti 0.00 2.32 0.03; Ti 0.00 -2.32 0.03; Ti 0.00 0.00 2.34; N 0.00 2.12 -2.06; N 0.00 -2.12 -2.06; N 0.00 -2.11 2.12; N 0.00 2.11 2.12; N -2.14 -2.11 0.00; N 2.14 2.11 0.00; N 2.14 -2.11 0.00; N -2.14 2.11 0.00; N -2.15 0.00 -2.14; N 2.15 0.00 -2.14; N 2.14 0.00 2.19; N -2.14 0.00 2.19"}}, "at the Ta vacancy": {"lone vacancy's formation energy, eV": {"r²SCAN": -0.79, "r²SCAN+rVV10": -0.57, "PBEsol": 0.64, "RPBE": -0.42}, "solution energy, with the making of the vacancy, eV": {"from O₂ gas": {"static": {"r²SCAN": -0.86, "r²SCAN+rVV10": -0.76, "PBEsol": 0.74, "RPBE": 0.04}, "with zero-point energies": {"r²SCAN": -0.8, "r²SCAN+rVV10": -0.69, "PBEsol": 0.81, "RPBE": 0.11}}, "from H₂O, leaving H₂": {"static": {"r²SCAN": 1.63, "r²SCAN+rVV10": 1.73, "PBEsol": 3.38, "RPBE": 2.41}, "with zero-point energies": {"r²SCAN": 1.44, "r²SCAN+rVV10": 1.54, "PBEsol": 3.19, "RPBE": 2.23}}}, "binding energy, eV": {"static": {"r²SCAN": 0.8, "r²SCAN+rVV10": 0.89, "PBEsol": 1.29, "RPBE": 0.94}, "with zero-point energies": {"r²SCAN": 0.81, "r²SCAN+rVV10": 0.9, "PBEsol": 1.3, "RPBE": 0.95}}, "agreement": "r²SCAN, r²SCAN+rVV10, PBEsol and RPBE put the static binding energy from 0.80 to 1.29 eV, a spread of 61% of r²SCAN's value.", "log₁₀ of the vacancies per host atom that would trap half of the guests": {"100 °C": {"r²SCAN": -11.2, "r²SCAN+rVV10": -12.4, "PBEsol": -17.9, "RPBE": -13.2}, "400 °C": {"r²SCAN": -6.4, "r²SCAN+rVV10": -7.1, "PBEsol": -10.1, "RPBE": -7.5}, "800 °C": {"r²SCAN": -4.2, "r²SCAN+rVV10": -4.6, "PBEsol": -6.5, "RPBE": -4.8}}, "the lone vacancy, in r²SCAN": "Its lowest form found isn't the plain one. Site with no atom of its own within 0.7 Å: Ti (3.1 Å from the emptied site). An atom of Ti (0.1 Å from the emptied site) stands on a site of Ta.", "in r²SCAN": {"form": "The guest lies 1.2 Å from the nearest site, which is one of Ti. Site with no atom of its own within 0.7 Å: Ti (1.2 Å from the guest). An atom of Ti (3.3 Å from the guest) stands on a site of Ta.", "guest's nearest atoms' distances, Å": {"Ti": [1.95], "Ta": [2.0, 2.0], "N": [2.16, 2.16, 2.18]}, "guest's Bader charge, e": -1.05, "guest's Bader volume, Å³": 9.0, "quanta of the guest's vibrations, meV": [65, 83, 85], "relaxation volume, Å³": 2.8, "strain energy of the fixed cell, eV": 0.01, "atoms around the guest (x y z from it, Å)": "Ti -1.30 -0.70 -1.27; Ta 0.72 1.31 -1.32; Ta -1.31 1.33 0.71; N -1.82 -0.83 0.81; N 0.86 -0.81 -1.81; N 0.83 1.84 0.83; N -1.46 1.48 -1.50; N 0.69 -0.69 2.82; N 2.87 -0.68 0.66; N 0.69 -2.88 0.68; Ta -1.38 -0.70 2.82; Ta 0.71 -2.84 -1.41; Ti 0.72 1.43 2.83; Ti -1.40 -2.85 0.72; Ta 2.88 1.39 0.68; Ti 2.89 -0.69 -1.43"}}, "at the Ti vacancy": {"lone vacancy's formation energy, eV": {"r²SCAN": 0.96, "r²SCAN+rVV10": 1.18, "PBEsol": 2.03, "RPBE": 1.03}, "solution energy, with the making of the vacancy, eV": {"from O₂ gas": {"static": {"r²SCAN": 0.91, "r²SCAN+rVV10": 1.01, "PBEsol": 2.23, "RPBE": 1.56}, "with zero-point energies": {"r²SCAN": 0.98, "r²SCAN+rVV10": 1.08, "PBEsol": 2.3, "RPBE": 1.63}}, "from H₂O, leaving H₂": {"static": {"r²SCAN": 3.4, "r²SCAN+rVV10": 3.5, "PBEsol": 4.87, "RPBE": 3.93}, "with zero-point energies": {"r²SCAN": 3.21, "r²SCAN+rVV10": 3.31, "PBEsol": 4.69, "RPBE": 3.75}}}, "binding energy, eV": {"static": {"r²SCAN": 0.78, "r²SCAN+rVV10": 0.86, "PBEsol": 1.18, "RPBE": 0.88}, "with zero-point energies": {"r²SCAN": 0.78, "r²SCAN+rVV10": 0.87, "PBEsol": 1.19, "RPBE": 0.89}}, "agreement": "r²SCAN, r²SCAN+rVV10, PBEsol and RPBE put the static binding energy from 0.78 to 1.18 eV, a spread of 51% of r²SCAN's value.", "log₁₀ of the vacancies per host atom that would trap half of the guests": {"100 °C": {"r²SCAN": -11.5, "r²SCAN+rVV10": -12.7, "PBEsol": -17.0, "RPBE": -12.9}, "400 °C": {"r²SCAN": -6.8, "r²SCAN+rVV10": -7.5, "PBEsol": -9.9, "RPBE": -7.6}, "800 °C": {"r²SCAN": -4.7, "r²SCAN+rVV10": -5.0, "PBEsol": -6.6, "RPBE": -5.1}}, "in r²SCAN": {"form": "The guest lies 1.19 Å from the nearest site, which is one of Ti. Site with no atom of its own within 0.7 Å: Ti (1.2 Å from the guest).", "guest's nearest atoms' distances, Å": {"Ti": [1.95], "Ta": [2.0, 2.0], "N": [2.16, 2.17, 2.18]}, "guest's Bader charge, e": -1.05, "guest's Bader volume, Å³": 8.9, "quanta of the guest's vibrations, meV": [65, 82, 86], "relaxation volume, Å³": 4.7, "strain energy of the fixed cell, eV": 0.02, "atoms around the guest (x y z from it, Å)": "Ti -0.70 -1.29 1.29; Ta 1.33 -1.31 -0.71; Ta 1.32 0.70 1.33; N -0.79 0.86 1.82; N -0.80 -1.85 -0.80; N 1.85 0.81 -0.82; N 1.48 -1.49 1.48; N -0.67 0.68 -2.78; N -2.84 0.68 -0.70; N -0.68 2.88 -0.67; Ta -0.69 -1.36 -2.85; Ta -2.84 -1.40 -0.70; Ta -2.83 0.70 1.43; Ti 1.43 0.71 -2.83; Ta 1.41 2.85 -0.69; Ti -0.70 2.87 1.42"}}}, "notes_on_the_results": {"doubts": ["In r²SCAN, vacancies of all its elements, in the crystal's own proportions, cost only -0.56 eV each. So the real crystal is probably full of them, and the ideal one may describe it poorly."]}, "run_times": ["a perfect crystal, relaxed in r²SCAN in VASP, 4 runs (1 to 8 atoms): 60 to 2,772 s each on 32 vCPUs (AMD EPYC, Intel Xeon).", "a perfect crystal, relaxed in PBEsol in VASP, 3 runs (1 to 8 atoms): 65 to 1,221 s each on 32 vCPUs (AMD EPYC, Intel Xeon).", "a perfect crystal, relaxed in RPBE in VASP, 3 runs (1 to 8 atoms): 53 to 1,261 s each on 32 vCPUs (AMD EPYC).", "a perfect crystal, relaxed in r²SCAN+rVV10 in VASP, 3 runs (1 to 8 atoms): 73 to 1,289 s each on 32 vCPUs (AMD EPYC).", "a reference gas, relaxed in r²SCAN in VASP, with its vibrations, 4 runs (2 to 3 atoms): 197 to 478 s each on 16 vCPUs (AMD EPYC).", "a reference gas, relaxed in PBEsol in VASP, with its vibrations, 4 runs (2 to 3 atoms): 131 to 297 s each on 16 vCPUs (AMD EPYC, Intel Xeon).", "a reference gas, relaxed in RPBE in VASP, with its vibrations, 4 runs (2 to 3 atoms): 90 to 297 s each on 16 vCPUs (AMD EPYC, Intel Xeon).", "a reference gas, relaxed in r²SCAN+rVV10 in VASP, with its vibrations, 4 runs (2 to 3 atoms): 550 to 1,448 s each on 16 vCPUs (AMD EPYC).", "single points in r²SCAN and r²SCAN+rVV10 in VASP, with Bader charges by critic2, and r²SCAN's levels on the fine mesh, 11 runs (127 to 129 atoms): 4,328 to 17,373 s each on 32 vCPUs (AMD EPYC, Intel Xeon).", "a PBEsol single point in VASP, on the coarse mesh, 11 runs (127 to 129 atoms): 874 to 1,604 s each on 16 vCPUs (AMD EPYC, Intel Xeon).", "a RPBE single point in VASP, on the coarse mesh, 11 runs (127 to 129 atoms): 801 to 2,888 s each on 16 vCPUs (AMD EPYC, Intel Xeon).", "a search for forms and paths with the learned potential PET-OMat-S 1.0, which only proposes structures (129 atoms): 1,641 s on 8 vCPUs (Intel Xeon).", "a search for forms and paths with the learned potential PET-MAD-S 1.6, which only proposes structures (129 atoms): 7,635 s on 8 vCPUs (Intel Xeon).", "the choice of the next runs, with any further paths from the learned potential PET-OMat-S 1.0, 6 runs: 2 to 5 s each on 4 vCPUs (AMD EPYC).", "a r²SCAN single point in VASP, to screen a proposed structure, 71 runs (127 to 129 atoms): 640 to 2,161 s each on 16 vCPUs (AMD EPYC, Intel Xeon).", "a r²SCAN relaxation in VASP, with the guest's force constants, 7 runs (128 to 129 atoms): 3,721 to 6,471 s each on 32 vCPUs (AMD EPYC, Intel Xeon).", "a r²SCAN search for a saddle in VASP, with the guest's force constants and a descent to its ends, 6 runs (129 atoms): 2,989 to 16,467 s each on 32 vCPUs (AMD EPYC, Intel Xeon).", "a r²SCAN search for a saddle in VASP, from an elastic band, with the guest's force constants and a descent to its ends (129 atoms): 13,069 s on 32 vCPUs (AMD EPYC).", "PBEsol single points in VASP, with and without spin, 5 runs (128 to 129 atoms): 2,063 to 2,964 s each on 16 vCPUs (AMD EPYC, Intel Xeon).", "a search for single sites' forms with the learned potential PET-MAD-S 1.6, which only proposes structures, 3 runs (127 atoms): 771 to 853 s each on 4 vCPUs (AMD EPYC).", "a search for single sites' forms with the learned potential PET-OMat-S 1.0, which only proposes structures, 6 runs (127 atoms): 65 to 611 s each on 4 vCPUs (AMD EPYC, Intel Xeon).", "a r²SCAN relaxation in VASP, 6 runs (127 atoms): 3,758 to 7,790 s each on 32 vCPUs (AMD EPYC, Intel Xeon).", "a search for the guest's forms at a vacancy with the learned potential PET-OMat-S 1.0, which only proposes structures, 6 runs (128 atoms): 149 to 479 s each on 8 vCPUs (AMD EPYC, Intel Xeon).", "a search for the guest's forms at a vacancy with the learned potential PET-MAD-S 1.6, which only proposes structures, 3 runs (128 atoms): 321 to 635 s each on 8 vCPUs (AMD EPYC)."]}